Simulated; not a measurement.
{"property": "nucleation of a metal on a surface: a small cluster, flat against heaped", "metal": "Ni", "atoms": 6, "substrate": "monolayer MoS₂", "series": ["Ni clusters on monolayer MoS₂, by the number of atoms", "Clusters of 6 atoms on monolayer MoS₂, by the metal", "Clusters of 6 Ni atoms, by the substrate"], "slab": "It's one free-standing layer. Its cell has 48 atoms.", "method": "Plane-wave PAW DFT, with a dipole correction, a 2×2 k-mesh and 0.03 eV of Gaussian smearing, from which the energies are extrapolated to none. r²SCAN+rVV10 (cutoff 510 eV) chose the structures. PBEsol (420 eV) and rev-vdW-DF2 (420 eV) relaxed those again wherever they give a value, with no wider search. Each of these has its own lattice constant. HSE06+D3(BJ) (420 eV) gives single points on r²SCAN+rVV10's structures. In the DFT code each final energy had a search for lower electronic states with collinear spins, which doesn't try every magnetic order. There is no spin–orbit, zero-point or thermal term, and no vibrations were calculated. The free atom is in each method's lowest state, which needn't be the real atom's.", "search": "The learned potentials PET-MAD-S v1.6.0 and PET-OMat-S v1.0.0 (with D3) and a third one relaxed 490 random, grown and altered starts, and any that split or came within 4.3 Å of its periodic image was dropped. r²SCAN+rVV10 at 450 eV on a 1×1 k-mesh shifted off Γ began to relax 23 of their low structures, and went on with 8, of which 4 had the full settings. A potential also chose some of the relaxations' steps, but every structure here ends on DFT's own forces (at most 0.06 eV/Å, or 0.08 in the other relaxed methods).", "definitions": "A cluster is heaped if an atom sits on top of others, or stands over 1.2 Å above one and clearly further from the slab, so an upright one counts. Any other is called flat, and can be tilted, puckered or even three-dimensional. Either may be a saddle. One under which a bond of the slab has parted counts apart, as reacted. Reactions, alloying and defects weren't searched for. But for their difference, the energies are of the lower of flat and heaped, and a positive binding is a gain.", "known_errors": "This method missed our own marks against measurements. In r²SCAN+rVV10, dimers' binding on metals had a median error of 47% (0.09 eV; always guessing the measured median gives 34%), too strong in 6 of 14, with the right sign in 10 of 11 changes over 0.1 eV. Lone atoms' binding, nearly all on metals, had a median error of 26% (0.53 eV; always guessing the measured median gives 15%), too strong in 21 of 26, with the right sign in 48 of 62 changes over 0.1 eV. Whether the flat cluster of six is the lower gave the observed wetting in 50 of 59 pairs, and wrongly said 'wets' in 9 and 'does not wet' in 0, while guessing that metals alone are wetted gets 50. No nitride, silica or passivated face was among these. A search of twice the effort from another seed, on 25 random pairs of this sort, ended over 0.1 eV lower for 8 of 129 structures and as much higher for 1 (by at most 1.2 eV, or 11% of that one's binding against free atoms). It found 6 forms that the first hadn't, and missed 3. With a denser mesh (and a metal one layer thicker) or a wider sheet, the binding per atom of 12 clusters of four against free atoms moved by at most 0.09 eV (2%). Heaped less flat moved by at most 0.11 eV (10% of its mean size), but for one case whose new search missed the lowest heap, by 2.0 eV.", "doubts": ["Some of these results are doubtful; see the notes after them."], "energies_eV": {"heaped less flat, for the whole cluster (positive if flat is lower)": {"r²SCAN+rVV10": 0.64, "PBEsol": 0.76, "rev-vdW-DF2": 0.49, "HSE06+D3(BJ)": 0.2}, "binding per atom, against lone adatoms": {"r²SCAN+rVV10": 0.14, "PBEsol": 0.16, "rev-vdW-DF2": 0.13, "HSE06+D3(BJ)": 0.12}, "binding of the last atom, against a lone adatom": {"r²SCAN+rVV10": 0.22, "PBEsol": 0.24, "rev-vdW-DF2": 0.21}, "energy per atom over the bulk metal": {"r²SCAN+rVV10": 1.44, "PBEsol": 1.26, "rev-vdW-DF2": 1.32}, "binding per atom, against free atoms": {"r²SCAN+rVV10": 3.41, "PBEsol": 4.2, "rev-vdW-DF2": 3.56, "HSE06+D3(BJ)": 2.54}, "binding against two clusters, of 4 and 2 atoms": {"r²SCAN+rVV10": 0.38, "PBEsol": 0.4, "rev-vdW-DF2": 0.35, "HSE06+D3(BJ)": 0.37}, "binding against two clusters, of 3 and 3 atoms": {"r²SCAN+rVV10": 0.31, "PBEsol": 0.32, "rev-vdW-DF2": 0.29}}, "agreement_on_the_sign": {"heaped less flat, for the whole cluster (positive if flat is lower)": "all 4 methods agree", "binding per atom, against lone adatoms": "all 4 methods agree"}, "structures_in_r²SCAN+rVV10": {"surface_cell_ang": [[12.69, 0.0], [6.34, 10.99]], "flat": {"shape": "planar", "raised_atoms": 0, "distances_between_neighbours_ang": [2.99, 2.99, 2.99, 3.07, 3.07, 3.07, 3.08, 3.08, 3.08], "each_atom's_nearest_in_the_slab_ang": ["S 2.07, S 2.14, S 2.14", "S 2.07, S 2.14, S 2.14", "S 2.07, S 2.14, S 2.14", "S 2.08, S 2.08, S 2.16", "S 2.08, S 2.08, S 2.16", "S 2.08, S 2.08, S 2.16"], "heights_over_the_clean_slab's_highest_atom_but_H_ang": [1.03, 1.03, 1.03, 1.02, 1.02, 1.02], "largest_move_of_a_slab_atom_but_H_ang": 0.11, "bader_charge_e": 2.03, "atoms'_Hirshfeld_moments_muB": [0.0, 0.0, 0.0, 0.0, 0.0, 0.0], "moment_of_the_cell_muB": 0.0, "highest_filled_and_lowest_empty_level_on_the_mesh_from_the_vacuum_eV": [-4.98, -3.74], "binding_within_the_cluster_lifted_off_and_frozen_eV": 6.89, "binding_of_that_frozen_cluster_to_the_slab_eV": 13.57, "distance_to_its_periodic_image_ang": 6.5, "atoms_from_its_middle_ang": ["Ni -1.50 -0.86 0.00", "Ni 0.00 1.73 0.01", "Ni 1.50 -0.86 0.01", "Ni 0.00 -3.55 0.00", "Ni -3.07 1.77 -0.01", "Ni 3.07 1.77 0.00"], "nearest_slab_atoms_ang": ["S 0.00 0.00 -1.14", "S 3.21 -0.06 -0.98", "S -1.56 2.81 -0.98", "S 1.65 -2.75 -0.98", "S 1.56 2.81 -0.98", "S -3.21 -0.06 -0.98", "S -1.65 -2.75 -0.98", "S 0.00 -5.50 -0.93", "S -4.76 2.75 -0.93", "S 4.76 2.75 -0.93", "Mo 0.00 -3.67 -2.60", "Mo -3.18 1.84 -2.60", "Mo 3.18 1.84 -2.60", "Mo 1.61 -0.93 -2.66", "Mo 0.00 1.86 -2.66", "Mo -1.61 -0.93 -2.66"]}, "heaped": {"shape": "three-dimensional", "raised_atoms": 1, "distances_between_neighbours_ang": [2.31, 2.33, 2.34, 2.97, 2.99, 2.99, 3.02, 3.05, 3.07, 3.1], "each_atom's_nearest_in_the_slab_ang": ["S 2.07, S 2.11, S 2.17", "S 2.10, S 2.16, S 2.17", "S 2.08, S 2.08, S 2.16", "S 2.09, S 2.14, S 2.20", "S 2.11, S 2.11, S 2.20", "S 3.23"], "heights_over_the_clean_slab's_highest_atom_but_H_ang": [1.02, 1.08, 1.02, 1.06, 1.08, 2.62], "largest_move_of_a_slab_atom_but_H_ang": 0.1, "bader_charge_e": 1.61, "atoms'_Hirshfeld_moments_muB": [-0.1, -0.1, 0.0, -0.1, -0.1, 0.7], "moment_of_the_cell_muB": 0.0, "highest_filled_and_lowest_empty_level_on_the_mesh_from_the_vacuum_eV": [-4.24, -3.99], "binding_within_the_cluster_lifted_off_and_frozen_eV": 9.08, "binding_of_that_frozen_cluster_to_the_slab_eV": 10.74, "distance_to_its_periodic_image_ang": 6.5, "atoms_from_its_middle_ang": ["Ni 1.79 -1.58 -0.29", "Ni 0.24 0.98 -0.23", "Ni 3.34 1.02 -0.29", "Ni -1.28 -1.57 -0.26", "Ni -2.81 1.01 -0.24", "Ni -1.28 0.14 1.31"], "nearest_slab_atoms_ang": ["S 0.26 -0.76 -1.42", "S 3.48 -0.81 -1.28", "S 1.82 2.06 -1.25", "S -1.32 2.06 -1.28", "S -2.98 -0.81 -1.30", "S 5.02 1.99 -1.22", "S 1.84 -3.52 -1.26", "S -4.52 2.00 -1.21", "S -1.34 -3.53 -1.25", "Mo 3.43 1.08 -2.89", "Mo -2.93 1.08 -2.88", "Mo 1.86 -1.70 -2.94", "Mo -1.36 -1.70 -2.92", "Mo 0.25 1.11 -2.93"]}}, "states_in_HSE06+D3(BJ)": {"flat": {"moment_of_the_cell_muB": 0.0, "highest_filled_and_lowest_empty_level_on_the_mesh_from_the_vacuum_eV": [-5.2, -3.48]}, "heaped": {"moment_of_the_cell_muB": 2.0, "highest_filled_and_lowest_empty_level_on_the_mesh_from_the_vacuum_eV": [-4.43, -3.55]}, "clean slab": {"band_edges_from_the_vacuum_on_a_3x3_mesh_through_Gamma_eV": [-6.38, -4.23]}, "D3's_part_of_heaped_less_flat_which_can_jump_with_coordination_eV": 0.13}, "lone_adatom": {"binding_against_the_free_atom_eV": {"r²SCAN+rVV10": 3.27, "PBEsol": 4.04, "rev-vdW-DF2": 3.42, "HSE06+D3(BJ)": 2.42}, "in_r²SCAN+rVV10": {"each_atom's_nearest_in_the_slab_ang": ["S 2.10, S 2.10, S 2.10"], "heights_over_the_clean_slab's_highest_atom_but_H_ang": [0.96], "largest_move_of_a_slab_atom_but_H_ang": 0.08, "bader_charge_e": 0.41, "atoms'_Hirshfeld_moments_muB": [0.0], "moment_of_the_cell_muB": 0.0, "highest_filled_and_lowest_empty_level_on_the_mesh_from_the_vacuum_eV": [-5.65, -3.93]}}, "free_atom's_unpaired_electrons": {"r²SCAN+rVV10": 2.0, "PBEsol": 2.0, "rev-vdW-DF2": 2.0, "HSE06+D3(BJ)": 2.0}, "bulk_metal_cohesive_energy_eV": {"r²SCAN+rVV10": 4.85, "PBEsol": 5.46, "rev-vdW-DF2": 4.88}, "clean_slab_in_r²SCAN+rVV10": {"band_edges_from_the_vacuum_on_a_3x3_mesh_through_Gamma_eV": [-6.16, -4.39]}, "other_runs": "Those of the lone adatom, the clean slab and the other references are in this pair's record of two atoms, and each smaller cluster's in its own.", "notes_on_the_results": {"doubts": ["The program questioned the state or energy of the lone adatom in HSE06+D3(BJ) (dispersion_reference_change) and the free atom in rev-vdW-DF2 (unfinished_search)."]}, "run_times": ["relaxations with a learned potential, and not DFT, 5 runs (54 atoms): 1 to 26 s each on one shared H100.", "search for a cluster's structures on the learned potential PET-MAD-S v1.6.0 (54 atoms): 397 s on 8 vCPUs (AMD EPYC).", "search for a cluster's structures on the learned potential PET-OMat-S v1.0.0 (54 atoms): 389 s on 8 vCPUs (AMD EPYC).", "r²SCAN+rVV10 points of a first look at a cluster, in the DFT code, 9 runs (54 atoms): 63 to 213 s each on 8 vCPUs (AMD EPYC, Intel Xeon).", "r²SCAN+rVV10 points of a first look at a cluster (first steps chosen on PET-MAD-S v1.6.0, corrected to them), in the DFT code, 6 runs (54 atoms): 74 to 270 s each on 8 vCPUs (AMD EPYC, Intel Xeon).", "r²SCAN+rVV10 points of a first look at a cluster (first steps chosen on PET-OMat-S v1.0.0, corrected to them), in the DFT code, 8 runs (54 atoms): 102 to 379 s each on 8 vCPUs (AMD EPYC, Intel Xeon).", "r²SCAN+rVV10 points that relax a cluster (first steps chosen on PET-MAD-S v1.6.0, corrected to them), in the DFT code, 3 runs (54 atoms): 32 to 265 s each on 8 vCPUs (AMD EPYC).", "r²SCAN+rVV10 points that relax a cluster, in the DFT code, 4 runs (54 atoms): 67 to 841 s each on 8 vCPUs (AMD EPYC, Intel Xeon).", "r²SCAN+rVV10 points that relax a cluster (first steps chosen on PET-OMat-S v1.0.0, corrected to them), in the DFT code (54 atoms): 39 s on 8 vCPUs (AMD EPYC).", "r²SCAN+rVV10 points that relax a cluster, with the search for lower states (first steps chosen on PET-MAD-S v1.6.0, corrected to them), in the DFT code, 3 runs (54 atoms): 308 to 341 s each on 16 vCPUs (AMD EPYC, Intel Xeon).", "r²SCAN+rVV10 points that relax a cluster, with the search for lower states, in the DFT code (54 atoms): 295 s on 16 vCPUs (Intel Xeon).", "PBEsol points that relax a cluster, with the search for lower states, in the DFT code (54 atoms): 133 s on 16 vCPUs (Intel Xeon).", "rev-vdW-DF2 points that relax a cluster, with the search for lower states, in the DFT code (54 atoms): 71 s on 16 vCPUs (AMD EPYC).", "HSE06+D3(BJ) single point of a cluster on its slab, with the search for lower states, in the DFT code, 2 runs (54 atoms): 35 to 107 s each on one H200.", "r²SCAN+rVV10 single points of a cluster lifted off its slab, with the search for lower states, in the DFT code, 2 runs (6 atoms): 734 to 1,158 s each on 8 vCPUs (AMD EPYC).", "PBEsol points that relax a cluster, with the search for lower states (first steps chosen on PET-MAD-S v1.6.0, corrected to them), in the DFT code (54 atoms): 304 s on 16 vCPUs (Intel Xeon).", "rev-vdW-DF2 points that relax a cluster, with the search for lower states (first steps chosen on PET-MAD-S v1.6.0, corrected to them), in the DFT code (54 atoms): 196 s on 16 vCPUs (AMD EPYC)."]}